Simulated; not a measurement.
{"material": "P6₃/mmc MoSe₂(0001) on P-4m2 AlInAs₂(112) [zincblende (110)]", "family": "junctions of semiconductors and insulators", "design": {"substrate": "AlInAs2", "film": "MoSe2", "fit": 1}, "method": "One abrupt interface between two stoichiometric slabs in vacuum, at 0 K, with the film strained to the substrate. Indices are on the axes of each space group's standard setting. Each crystal was relaxed beforehand in r²SCAN+rVV10 in VASP. The learned potential PET-MAD ranked its faces and endings, and with D3 chose the arrangement, and but for magnetic metals and some other magnets set the film's thinning and inner displacements and each slab's far face, which DFT holds as they are. r²SCAN+rVV10 in our DFT code (PAW, 480 eV, dipole correction) relaxed up to 6 Å on each side of the interface, and the same atoms of each slab alone, for up to three pairs of endings. The values are those of the pair with the highest work of separation less the cost of its two cuts, which is the potential's less what the bare slabs gain in DFT. Band edges are those of the unstrained bulk crystals in HSE06, plus any spin–orbit shift from r²SCAN in VASP, lined up by the atoms' potentials in each slab's middle, and followed to the interface along any field there.", "check_against_measurements": {"summary": "The valence offsets were compared with published measurements on 103 pairs, whatever face was measured, and the conduction offsets on 40, many of them derived from measured gaps. They were 0.91 and 0.93 eV off (root mean square). Half of the valence offsets were within 0.38 eV, but 19 missed by over 1 eV, and the worst by 3.9 eV. Sorted afterwards, those with a face that is said to be made neutral by a partly filled plane, or with a warning of a field, did no better than predicting no change, and those with a gap of over 6 eV were about 1.2 eV off. The work and the dipole are unchecked. About a fifth of the library was added after this comparison: most of its magnets, ordered alloys and semimetals, every crystal of over 24 atoms, and those with Pr, Nd or a noble gas.", "properties": {"valence offset": {"bar": "missed, with a mean error in a change of 0.92 eV, against a bar of 0.35 and 1.76 for predicting no change", "least_change_taken_as_resolved": "0.95 eV"}, "conduction offset": {"bar": "missed, with a mean error in a change of 0.70 eV, against a bar of 0.35 and 1.42 for predicting no change", "least_change_taken_as_resolved": "0.95 eV"}}}, "warnings": ["AlInAs₂ is a small ordered cell, which stands for a crystal whose mixed atoms are usually disordered. Its gap and band edges may differ from a random one's by a few tenths of an eV.", "Nothing tests how far the two crystals would react in time, or whether this interface could be grown. Other faces, endings or oxygen contents can give very different values."], "substrate": {"formula": "AlInAs2", "space_group": "P-4m2", "lattice_lengths_A": [4.14, 4.14, 5.898], "face": "(112)", "cells_in_the_ending": 1, "outer_planes_before_relaxing": "AlInAs₂, AlInAs₂ at 2.2 Å", "on_the_relaxed_bare_face": "each element's outermost atom lies at a depth of 0.0 Å for As, 0.7 Å for In and 0.8 Å for Al", "hse06_gap_eV": 1.4, "r2scan_rvv10_gap_without_spin_orbit_coupling_eV": 1.22, "spin_orbit_coupling_included": true, "bare_ionisation_energy_eV": 5.35, "bare_electron_affinity_eV": 3.95}, "film": {"formula": "MoSe2", "space_group": "P6_3/mmc", "lattice_lengths_A": [3.31, 3.31, 13.126], "face": "(0001)", "cells_in_the_ending": 1, "outer_planes_before_relaxing": "Se, Mo at 1.7 Å", "on_the_relaxed_bare_face": "each element's outermost atom lies at a depth of 0.0 Å for Se and 1.6 Å for Mo", "note": "The lattice lengths are the unstrained crystal's, and the bare levels the strained film's.", "hse06_gap_eV": 1.4, "r2scan_rvv10_gap_without_spin_orbit_coupling_eV": 1.0, "spin_orbit_coupling_included": true, "bare_ionisation_energy_eV": 5.45, "bare_electron_affinity_eV": 4.05}, "fit": "10 cells of MoSe₂(0001) on 2 of AlInAs₂(112), with [1-100] along [1-10], in 97.3 Å² and 208 atoms; the film is strained by +2.1% and +0.4% in the plane and −0.4% along its normal", "values": {"valence_offset_eV": -0.08, "conduction_offset_eV": -0.07, "work_of_separation_J_per_m2": 0.26, "shortest_distance_across_A": 3.47, "interface_dipole_eV": 0.02, "alignment": "between types I and II, as the two conduction edges are nearly level"}, "standard_errors": {}, "definitions": {"valence_offset_eV": "The film's valence edge less the substrate's.", "conduction_offset_eV": "The film's conduction edge less the substrate's.", "work_of_separation_J_per_m2": "The energy to part the interface into two relaxed slabs, with the film still strained.", "shortest_distance_across_A": "The shortest distance between an atom of the substrate and one of the film.", "interface_dipole_eV": "How far joining raises the film's levels against the substrate's, from where a common vacuum level puts them."}, "search": ["the learned potential PET-MAD, with D3's dispersion, relaxed 32 placings, and has a work of separation of 0.26 J/m² for this one", "AlInAs₂ ends, before relaxing and in one cell of its face, in AlInAs₂, AlInAs₂ at 2.2 Å", "MoSe₂ ends, before relaxing and in one cell of its face, in Se, Mo at 1.7 Å", "AlInAs₂'s indices are on its ordered cell's axes, and its (112) is the (110) face of its parent zincblende"], "other_endings": [], "bonding": "shortest distance across 3.47 Å (Se–As, the film's atom first); contacts within 1.17 times their covalent radii and 0.7 Å of both atoms' shortest: none", "structure": {"cell_A": [[5.855, 0.0, 0.0], [0.0, 16.621, 0.0], [0.0, 0.0, 60.48]], "symbols": "As In Al As As In Al As As In Al As As In Al As As In Al As As In Al As As In Al As As In Al As As In Al As As In Al As As In Al As As In Al As As In Al As As In Al As As In Al As As In Al As As In Al As As In Al As As In Al As As In Al As As In Al As As In Al As Se Mo Se Se Mo Se Se Mo Se Se Mo Se Se Mo Se Se Mo Se Se Mo Se Se Mo Se Se Mo Se Se Mo Se Se Mo Se Se Mo Se Se Mo Se Se Mo Se Se Mo Se Se Mo Se Se Mo Se Se Mo Se Se Mo Se Se Mo Se Se Mo Se Se Mo Se Se Mo Se Se Mo Se Se Mo Se Se Mo Se Se Mo Se Se Mo Se Se Mo Se Se Mo Se Se Mo Se Se Mo Se Se Mo Se Se Mo Se Se Mo Se Se Mo Se Se Mo Se Se Mo Se Se Mo Se Se Mo Se", "substrate_atoms": 88, "positions_from_the_learned_potential_A": [[4.31, 1.82, 6.58], [5.43, 4.05, 7.35], [5.42, 8.14, 7.39], [4.11, 6.2, 6.76], [1.46, 8.08, 8.91], [2.95, 1.93, 8.86], [2.93, 6.1, 8.91], [1.48, 4.1, 9.1], [4.37, 6.02, 10.95], [5.83, 8.2, 11.08], [5.84, 4.03, 11.08], [4.35, 2.05, 11.12], [1.46, 3.96, 13.04], [2.93, 6.12, 13.13], [2.93, 1.97, 13.13], [1.46, 8.29, 13.22], [4.39, 1.9, 15.12], [5.85, 4.06, 15.21], [0.0, 8.22, 15.21], [4.39, 6.23, 15.3], [1.46, 8.14, 17.2], [2.93, 2.0, 17.29], [2.93, 6.16, 17.29], [1.46, 4.17, 17.38], [4.39, 6.08, 19.28], [0.0, 8.25, 19.36], [5.85, 4.09, 19.36], [4.39, 2.11, 19.45], [1.46, 4.02, 21.35], [2.93, 6.19, 21.44], [2.93, 2.03, 21.44], [1.46, 0.04, 21.53], [4.36, 1.94, 23.45], [5.84, 4.11, 23.5], [5.85, 8.28, 23.5], [4.38, 6.29, 23.62], [1.49, 8.2, 25.49], [2.95, 2.04, 25.69], [2.94, 6.21, 25.64], [1.49, 4.22, 25.66], [4.13, 6.1, 27.8], [5.45, 16.56, 27.31], [5.47, 4.17, 27.19], [4.31, 2.19, 27.94], [4.31, 10.13, 6.58], [5.43, 12.36, 7.35], [5.42, 16.45, 7.39], [4.11, 14.51, 6.76], [1.46, 16.39, 8.91], [2.95, 10.24, 8.86], [2.93, 14.41, 8.91], [1.48, 12.41, 9.1], [4.37, 14.33, 10.95], [5.83, 16.51, 11.08], [5.84, 12.34, 11.08], [4.35, 10.36, 11.12], [1.46, 12.27, 13.04], [2.93, 14.44, 13.13], [2.93, 10.28, 13.13], [1.46, 16.6, 13.22], [4.39, 10.21, 15.12], [5.85, 12.37, 15.21], [0.0, 16.53, 15.21], [4.39, 14.54, 15.3], [1.46, 16.45, 17.2], [2.93, 10.31, 17.29], [2.93, 14.47, 17.29], [1.46, 12.48, 17.38], [4.39, 14.39, 19.28], [0.0, 16.56, 19.36], [5.85, 12.4, 19.36], [4.39, 10.42, 19.45], [1.46, 12.33, 21.35], [2.93, 14.5, 21.44], [2.93, 10.34, 21.44], [1.46, 8.35, 21.53], [4.36, 10.26, 23.45], [5.84, 12.42, 23.5], [5.85, 16.59, 23.51], [4.38, 14.6, 23.62], [1.47, 16.5, 25.51], [2.96, 10.37, 25.69], [2.94, 14.52, 25.65], [1.48, 12.53, 25.67], [4.12, 14.38, 27.79], [5.47, 8.25, 27.27], [5.47, 12.47, 27.2], [4.31, 10.47, 27.95], [4.84, 8.18, 53.9], [5.82, 6.52, 52.26], [4.84, 8.18, 50.62], [5.83, 6.52, 47.35], [4.85, 8.18, 45.7], [5.83, 6.52, 44.06], [4.84, 8.18, 40.82], [5.83, 6.52, 39.17], [4.85, 8.18, 37.52], [5.83, 6.53, 34.29], [4.85, 8.19, 32.65], [5.84, 6.53, 31.01], [4.84, 11.51, 53.9], [5.82, 9.84, 52.26], [4.84, 11.5, 50.62], [5.83, 9.84, 47.35], [4.85, 11.5, 45.7], [5.83, 9.84, 44.06], [4.84, 11.5, 40.82], [5.83, 9.84, 39.17], [4.85, 11.5, 37.52], [5.82, 9.85, 34.29], [4.84, 11.51, 32.66], [5.84, 9.85, 31.03], [1.91, 9.84, 53.9], [2.89, 8.18, 52.26], [1.91, 9.84, 50.62], [2.9, 8.18, 47.35], [1.92, 9.84, 45.7], [2.9, 8.18, 44.06], [1.92, 9.84, 40.82], [2.9, 8.18, 39.17], [1.92, 9.84, 37.52], [2.9, 8.19, 34.29], [1.92, 9.85, 32.66], [2.9, 8.19, 31.0], [4.84, 14.83, 53.9], [5.82, 13.17, 52.26], [4.84, 14.83, 50.62], [5.83, 13.16, 47.35], [4.85, 14.83, 45.7], [5.83, 13.17, 44.06], [4.84, 14.83, 40.82], [5.83, 13.16, 39.17], [4.85, 14.83, 37.52], [5.81, 13.17, 34.3], [4.83, 14.84, 32.66], [5.82, 13.17, 31.02], [1.91, 13.17, 53.9], [2.89, 11.5, 52.26], [1.91, 13.17, 50.62], [2.9, 11.5, 47.35], [1.92, 13.16, 45.7], [2.9, 11.5, 44.06], [1.92, 13.17, 40.82], [2.9, 11.5, 39.17], [1.92, 13.16, 37.52], [2.9, 11.51, 34.3], [1.9, 13.18, 32.68], [2.88, 11.53, 31.03], [4.84, 1.53, 53.9], [5.82, 16.49, 52.26], [4.84, 1.53, 50.62], [5.83, 16.49, 47.35], [4.85, 1.53, 45.7], [5.83, 16.49, 44.06], [4.84, 1.53, 40.82], [5.83, 16.49, 39.17], [4.85, 1.53, 37.52], [5.8, 16.5, 34.31], [4.83, 1.54, 32.66], [5.82, 16.5, 31.02], [1.91, 16.49, 53.9], [2.89, 14.83, 52.26], [1.91, 16.49, 50.62], [2.9, 14.83, 47.35], [1.92, 16.49, 45.7], [2.9, 14.83, 44.06], [1.92, 16.49, 40.82], [2.9, 14.83, 39.17], [1.92, 16.49, 37.52], [2.89, 14.84, 34.31], [1.9, 16.5, 32.69], [2.87, 14.85, 31.05], [4.84, 4.86, 53.9], [5.82, 3.19, 52.26], [4.84, 4.86, 50.62], [5.83, 3.19, 47.35], [4.85, 4.85, 45.7], [5.83, 3.19, 44.06], [4.84, 4.85, 40.82], [5.83, 3.19, 39.17], [4.85, 4.85, 37.52], [5.81, 3.21, 34.3], [4.84, 4.87, 32.65], [5.83, 3.2, 31.03], [1.91, 3.19, 53.9], [2.89, 1.53, 52.26], [1.91, 3.19, 50.62], [2.9, 1.53, 47.35], [1.92, 3.19, 45.7], [2.9, 1.53, 44.06], [1.92, 3.19, 40.82], [2.9, 1.53, 39.17], [1.92, 3.19, 37.52], [2.89, 1.54, 34.31], [1.91, 3.2, 32.68], [2.87, 1.53, 31.05], [1.91, 6.52, 53.9], [2.89, 4.86, 52.26], [1.91, 6.52, 50.62], [2.9, 4.85, 47.35], [1.92, 6.52, 45.7], [2.9, 4.85, 44.06], [1.92, 6.52, 40.82], [2.9, 4.85, 39.17], [1.92, 6.52, 37.52], [2.9, 4.87, 34.3], [1.92, 6.53, 32.65], [2.89, 4.85, 31.02]], "relaxed_positions_A": [[4.31, 1.82, 6.58], [5.43, 4.05, 7.35], [5.42, 8.14, 7.39], [4.11, 6.2, 6.76], [1.46, 8.08, 8.91], [2.95, 1.93, 8.86], [2.93, 6.1, 8.91], [1.48, 4.1, 9.1], [4.37, 6.02, 10.95], [5.83, 8.2, 11.08], [5.84, 4.03, 11.08], [4.35, 2.05, 11.12], [1.46, 3.96, 13.04], [2.93, 6.12, 13.13], [2.93, 1.97, 13.13], [1.46, 8.29, 13.22], [4.39, 1.9, 15.12], [5.85, 4.06, 15.21], [0.0, 8.22, 15.21], [4.39, 6.23, 15.3], [1.46, 8.14, 17.2], [2.93, 2.0, 17.29], [2.93, 6.16, 17.29], [1.46, 4.17, 17.38], [4.39, 6.08, 19.28], [0.0, 8.25, 19.36], [5.85, 4.09, 19.36], [4.39, 2.11, 19.45], [1.46, 4.02, 21.35], [2.93, 6.19, 21.44], [2.93, 2.03, 21.44], [1.46, 0.04, 21.53], [4.35, 1.94, 23.46], [5.83, 4.1, 23.49], [5.85, 8.28, 23.5], [4.39, 6.29, 23.61], [1.48, 8.19, 25.48], [2.95, 2.03, 25.7], [2.95, 6.21, 25.64], [1.49, 4.22, 25.65], [4.11, 6.09, 27.81], [5.46, 16.56, 27.34], [5.44, 4.17, 27.16], [4.32, 2.19, 27.95], [4.31, 10.13, 6.58], [5.43, 12.36, 7.35], [5.42, 16.45, 7.39], [4.11, 14.51, 6.76], [1.46, 16.39, 8.91], [2.95, 10.24, 8.86], [2.93, 14.41, 8.91], [1.48, 12.41, 9.1], [4.37, 14.33, 10.95], [5.83, 16.51, 11.08], [5.84, 12.34, 11.08], [4.35, 10.36, 11.12], [1.46, 12.27, 13.04], [2.93, 14.44, 13.13], [2.93, 10.28, 13.13], [1.46, 16.6, 13.22], [4.39, 10.21, 15.12], [5.85, 12.37, 15.21], [0.0, 16.53, 15.21], [4.39, 14.54, 15.3], [1.46, 16.45, 17.2], [2.93, 10.31, 17.29], [2.93, 14.47, 17.29], [1.46, 12.48, 17.38], [4.39, 14.39, 19.28], [0.0, 16.56, 19.36], [5.85, 12.4, 19.36], [4.39, 10.42, 19.45], [1.46, 12.33, 21.35], [2.93, 14.5, 21.44], [2.93, 10.34, 21.44], [1.46, 8.35, 21.53], [4.36, 10.25, 23.45], [5.83, 12.41, 23.5], [5.85, 16.59, 23.51], [4.38, 14.6, 23.61], [1.46, 16.5, 25.51], [2.96, 10.36, 25.7], [2.94, 14.52, 25.64], [1.48, 12.53, 25.66], [4.11, 14.38, 27.8], [5.47, 8.24, 27.28], [5.44, 12.46, 27.17], [4.32, 10.47, 27.96], [4.82, 8.19, 53.91], [5.8, 6.53, 52.26], [4.82, 8.19, 50.63], [5.81, 6.52, 47.36], [4.83, 8.19, 45.71], [5.81, 6.53, 44.07], [4.83, 8.19, 40.83], [5.81, 6.53, 39.18], [4.83, 8.19, 37.53], [5.83, 6.53, 34.3], [4.85, 8.19, 32.66], [5.84, 6.53, 31.02], [4.82, 11.51, 53.91], [5.8, 9.85, 52.26], [4.82, 11.51, 50.63], [5.81, 9.85, 47.36], [4.83, 11.51, 45.71], [5.81, 9.85, 44.07], [4.83, 11.51, 40.83], [5.81, 9.85, 39.18], [4.83, 11.51, 37.53], [5.83, 9.85, 34.31], [4.84, 11.51, 32.66], [5.84, 9.85, 31.03], [1.9, 9.85, 53.91], [2.88, 8.19, 52.26], [1.9, 9.85, 50.63], [2.88, 8.19, 47.36], [1.9, 9.85, 45.71], [2.88, 8.19, 44.07], [1.9, 9.85, 40.83], [2.88, 8.19, 39.18], [1.9, 9.85, 37.53], [2.91, 8.19, 34.31], [1.93, 9.85, 32.67], [2.9, 8.19, 31.02], [4.82, 14.84, 53.91], [5.8, 13.18, 52.26], [4.82, 14.84, 50.63], [5.81, 13.17, 47.36], [4.83, 14.84, 45.71], [5.81, 13.17, 44.07], [4.83, 14.84, 40.83], [5.81, 13.17, 39.18], [4.83, 14.84, 37.53], [5.81, 13.18, 34.31], [4.83, 14.84, 32.66], [5.83, 13.17, 31.02], [1.9, 13.18, 53.91], [2.88, 11.51, 52.26], [1.9, 13.17, 50.63], [2.88, 11.51, 47.36], [1.9, 13.17, 45.71], [2.88, 11.51, 44.07], [1.9, 13.17, 40.83], [2.88, 11.51, 39.18], [1.9, 13.17, 37.53], [2.9, 11.51, 34.32], [1.91, 13.18, 32.69], [2.89, 11.53, 31.03], [4.82, 1.54, 53.91], [5.8, 16.5, 52.26], [4.82, 1.54, 50.63], [5.81, 16.5, 47.36], [4.83, 1.54, 45.71], [5.81, 16.5, 44.07], [4.83, 1.54, 40.83], [5.81, 16.5, 39.18], [4.83, 1.54, 37.53], [5.8, 16.5, 34.31], [4.83, 1.54, 32.66], [5.82, 16.5, 31.02], [1.9, 16.5, 53.91], [2.88, 14.84, 52.26], [1.9, 16.5, 50.63], [2.88, 14.83, 47.36], [1.9, 16.5, 45.71], [2.88, 14.84, 44.07], [1.9, 16.5, 40.83], [2.88, 14.84, 39.18], [1.9, 16.5, 37.53], [2.89, 14.84, 34.33], [1.9, 16.5, 32.69], [2.87, 14.85, 31.05], [4.82, 4.87, 53.91], [5.8, 3.2, 52.26], [4.82, 4.86, 50.63], [5.81, 3.2, 47.36], [4.83, 4.86, 45.71], [5.81, 3.2, 44.07], [4.83, 4.86, 40.83], [5.81, 3.2, 39.18], [4.83, 4.86, 37.53], [5.81, 3.21, 34.31], [4.84, 4.87, 32.66], [5.83, 3.21, 31.03], [1.9, 3.2, 53.91], [2.88, 1.54, 52.26], [1.9, 3.2, 50.63], [2.88, 1.54, 47.36], [1.9, 3.2, 45.71], [2.88, 1.54, 44.07], [1.9, 3.2, 40.83], [2.88, 1.54, 39.18], [1.9, 3.2, 37.53], [2.9, 1.54, 34.33], [1.92, 3.2, 32.68], [2.87, 1.53, 31.04], [1.9, 6.53, 53.91], [2.88, 4.86, 52.26], [1.9, 6.53, 50.63], [2.88, 4.86, 47.36], [1.9, 6.53, 45.71], [2.88, 4.86, 44.07], [1.9, 6.53, 40.83], [2.88, 4.86, 39.18], [1.9, 6.53, 37.53], [2.9, 4.87, 34.31], [1.93, 6.53, 32.67], [2.89, 4.85, 31.03]], "largest_force_eV_per_A": 0.015}, "run_times": ["structure search with the learned potential PET-MAD and D3 (208 atoms): 317 s on 16 vCPUs (AMD EPYC).", "r²SCAN+rVV10 potentials and edges of a bulk crystal in our DFT code, 2 runs (4 to 6 atoms): 4 to 5 s each on 16 vCPUs (AMD EPYC).", "HSE06 band edges of a bulk crystal in our DFT code, 2 runs (4 to 6 atoms): 7 to 9 s each on 16 vCPUs (AMD EPYC).", "r²SCAN+rVV10 relaxation of a slab in our DFT code, 3 runs (88 to 208 atoms): 120 to 1,147 s each on 16 vCPUs (AMD EPYC).", "r²SCAN+rVV10 single point of a slab in our DFT code, 3 runs (88 to 208 atoms): 93 to 591 s each on 16 vCPUs (AMD EPYC, Intel Xeon)."]}